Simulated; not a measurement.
{"material": "I4₁md TaAs(101) on Cm B₄C(010)", "family": "metals on semiconductors and insulators", "design": {"substrate": "B4C", "film": "TaAs", "fit": 1}, "method": "One abrupt interface between two stoichiometric slabs in vacuum, at 0 K, with the film strained to the substrate. Indices are on the axes of each space group's standard setting. Each crystal was relaxed beforehand in r²SCAN+rVV10 in VASP. The learned potential PET-MAD ranked its faces and endings, and with D3 chose the arrangement, and but for magnetic metals and some other magnets set the film's thinning and inner displacements and each slab's far face, which DFT holds as they are. r²SCAN+rVV10 in our DFT code (PAW, 480 eV, dipole correction) relaxed up to 6 Å on each side of the interface, and the same atoms of each slab alone, for up to three pairs of endings. The values are those of the pair with the highest work of separation less the cost of its two cuts, which is the potential's less what the bare slabs gain in DFT. Band edges are those of the unstrained bulk crystals in HSE06, plus any spin–orbit shift from r²SCAN in VASP, lined up by the atoms' potentials in each slab's middle, and followed to the interface along any field there.", "check_against_measurements": {"summary": "The barriers were compared with published measurements on 249 pairs, whatever face was measured and with a pair's two barriers related by its measured gap, and were 0.45 eV off for electrons and 0.53 for holes (root mean square), with the largest misses on wide gaps. Their differences between two substrates under one metal beat predicting none, though for electrons only narrowly without the gaps of over 5 eV, but those between two metals on one substrate didn't: they were 0.44 eV off against 0.38, though 70% of those measured at 0.2 eV or more had the right sign. The works were compared with those of 62 pairs, mostly from liquid drops on ceramics or glass and then raised by 28% (the median by which the solid metals' calculated surface energies exceed their liquids' measured surface tensions), and were 0.76 J/m² too high on average, most of all on nitrides, SiC and diamond, and their differences were worse than predicting none (1.04 against 0.54 J/m²). The dipole is unchecked. Where two metals' barriers were calculated to differ by 0.65 eV or more, the measured difference was typically a third of that, so a ranking of metals is the calculation's, and may not hold in real contacts. The 25 electron barriers that were calculated at 0.6 eV or less, with 1.5 eV or more for holes, were 0.5 eV too low on average. About a fifth of the library was added after this comparison: most of its magnets, ordered alloys and semimetals, every crystal of over 24 atoms, and those with Pr, Nd or a noble gas. Eleven electron barriers with those metals, seven of them Cr's, were then 0.77 eV off, or 0.43 without Cr on BN, which was 2.2 eV too low. Three more were stopped unfinished.", "properties": {"electron barrier": {"bar": "missed, with an error in a change of substrate of 0.63 eV, against a bar of 0.40 and 1.31 for predicting no change", "least_change_taken_as_resolved": "0.65 eV"}, "hole barrier": {"bar": "missed, with an error in a change of substrate of 0.80 eV, against a bar of 0.40 and 1.71 for predicting no change", "least_change_taken_as_resolved": "0.8 eV"}}, "failed": {"a barrier's change between two metals on one substrate": "an error of 0.44 eV, against a bar of 0.40 and 0.38 for predicting no change", "work of separation": "an error in a change of 1.04 J/m², against a bar of 0.45 and 0.54 for predicting no change"}}, "known_limit": "Against measurements of liquid metals on crystals with a gap, this method's works of separation did worse than predicting no change. They are those of ideal, clean faces, and can be many times the measured ones, above all on diamond, SiC and nitrides.", "warnings": ["B₄C is a small ordered cell, which stands for a crystal whose mixed atoms are usually disordered. Its gap and band edges may differ from a random one's by a few tenths of an eV.", "Real boron carbide's gap is much narrower than any ordered cell's.", "Nothing tests how far the two crystals would react in time, or whether this interface could be grown. Other faces, endings or oxygen contents can give very different values."], "caution": "Some of these results are doubtful; see the notes after them.", "substrate": {"formula": "B4C", "space_group": "Cm", "lattice_lengths_A": [8.747, 5.592, 5.041], "face": "(010)", "cells_in_the_ending": 1, "outer_planes_before_relaxing": "B₂, B₂ at 0.5 Å, B₄C₃ at 1.4 Å, B₂ at 2.3 Å", "on_the_relaxed_bare_face": "each element's outermost atom lies at a depth of 0.0 Å for B and 1.3 Å for C", "hse06_gap_eV": 3.78, "r2scan_rvv10_gap_without_spin_orbit_coupling_eV": 3.19, "spin_orbit_coupling_included": false, "bare_ionisation_energy_eV": 6.05, "bare_electron_affinity_eV": 2.27}, "film": {"formula": "TaAs", "space_group": "I4_1md", "lattice_lengths_A": [3.437, 3.437, 11.67], "face": "(101)", "cells_in_the_ending": 1, "outer_planes_before_relaxing": "As, Ta at 0.6 Å, Ta at 1.4 Å, As at 2.5 Å", "on_the_relaxed_bare_face": "each element's outermost atom lies at a depth of 0.0 Å for As and 0.8 Å for Ta", "note": "The lattice lengths are the unstrained crystal's, and the bare levels the strained film's.", "bare_work_function_eV": 4.66}, "fit": "4 cells of TaAs(101) on 2 of B₄C(010), with [13-1] along [101], in 77.3 Å² and 244 atoms; the film is strained by −2.8% and −5.0% in the plane and +3.0% along its normal", "values": {"electron_barrier_eV": 2.11, "hole_barrier_eV": 1.68, "work_of_separation_J_per_m2": 2.85, "shortest_distance_across_A": 1.95, "interface_dipole_eV": 0.29}, "standard_errors": {}, "definitions": {"electron_barrier_eV": "The substrate's conduction edge less the Fermi level.", "hole_barrier_eV": "The Fermi level less the substrate's valence edge.", "work_of_separation_J_per_m2": "The energy to part the interface into two relaxed slabs, with the film still strained.", "shortest_distance_across_A": "The shortest distance between an atom of the substrate and one of the film.", "interface_dipole_eV": "How far joining raises the film's levels against the substrate's, from where a common vacuum level puts them."}, "search": ["the learned potential PET-MAD, with D3's dispersion, relaxed 64 placings of 4 pairs of endings, and has a work of separation of 3.23 J/m² for this one", "B₄C ends, before relaxing and in one cell of its face, in B₂, B₂ at 0.5 Å, B₄C₃ at 1.4 Å, B₂ at 2.3 Å", "TaAs ends, before relaxing and in one cell of its face, in As, Ta at 0.6 Å, Ta at 1.4 Å, As at 2.5 Å"], "other_endings": ["in the same DFT with B₄C ending in B, B₂ at 0.5 Å, B at 1.0 Å, B₄C₃ at 1.9 Å (the cut goes through a plane of B₂, and leaves it partly filled, with B), which ranks 0.56 J/m² behind: electron barrier 2.77 eV, hole barrier 1.02 eV, dipole −0.44 eV and work of separation 1.95 J/m², with a bare ionisation energy of 6.12 eV for B₄C and As–B nearest across (its joined cell's furthest atom, of B, moved 1.26 Å; less sure, for states deep in a bare slab's gap and a rearranged joined cell)", "in the same DFT with TaAs ending in As, As at 0.8 Å, Ta at 1.4 Å, Ta at 2.2 Å, which ranks 0.71 J/m² behind: electron barrier 2.11 eV, hole barrier 1.68 eV, dipole +1.08 eV and work of separation 2.33 J/m², with a bare work function of 5.45 eV for TaAs and As–B nearest across (its joined cell's furthest atom, of B, moved 0.96 Å; less sure, for states deep in a bare slab's gap)"], "bonding": "shortest distance across 1.95 Å (As–B, the film's atom first); contacts within 1.17 times their covalent radii and 0.7 Å of both atoms' shortest: As–B 5.2 per nm² at 1.95–2.18 Å, Ta–C 2.6 per nm² at 2.18–2.35 Å, Ta–B 15.5 per nm² at 2.28–2.95 Å", "structure": {"cell_A": [[0.831, 7.666, 0.0], [-10.083, 0.0, 0.0], [0.0, 0.0, 44.8]], "symbols": "B B B B B B B B C C C B B B B B B B B B B B B C C C B B B B B B B B B B B B C C C B B B B B B B B B B B B C C C B B B B B B B B B B B B C C C B B B B B B B B B B B B C C C B B B B B B B B B B B B C C C B B B B B B B B B B B B C C C B B B B B B B B B B B B C C C B B B B B B B B B B B B C C C B B B B B B B B B B B B C C C B B B B B B B B B B B B C C C B B B B As Ta Ta As As Ta Ta As As Ta Ta As As Ta Ta As As Ta Ta As As Ta Ta As As Ta Ta As As Ta Ta As As Ta Ta As As Ta Ta As As Ta Ta As As Ta Ta As As Ta Ta As As Ta Ta As As Ta Ta As As Ta Ta As", "substrate_atoms": 180, "positions_from_the_learned_potential_A": [[-2.04, 4.87, 7.1], [-0.63, 5.7, 7.09], [-0.63, 4.17, 7.63], [-2.03, 6.41, 7.64], [-2.15, 3.76, 8.4], [0.46, 5.27, 8.41], [-0.48, 6.82, 8.39], [-1.74, 1.48, 8.15], [-2.98, 5.3, 8.43], [-0.73, 0.56, 8.51], [-2.77, 2.39, 8.51], [-2.07, 6.59, 9.35], [-0.58, 4.01, 9.35], [0.04, 1.02, 9.76], [-3.51, 1.91, 9.77], [-0.56, 5.76, 9.84], [-2.08, 4.85, 9.85], [-3.52, 0.2, 10.31], [0.04, 2.72, 10.32], [-0.0, 0.01, 11.21], [-2.5, 1.41, 11.21], [-3.47, 2.93, 11.21], [-3.87, 5.32, 11.26], [-0.86, 1.5, 11.22], [-2.79, 4.38, 11.21], [0.1, 6.26, 11.2], [0.03, 2.73, 12.11], [-3.51, 0.19, 12.12], [-2.07, 4.85, 12.57], [-0.57, 5.76, 12.58], [-3.51, 1.92, 12.63], [0.04, 1.02, 12.65], [-0.58, 4.02, 13.1], [-2.08, 6.57, 13.1], [-2.11, 3.83, 14.0], [0.43, 5.25, 14.0], [-0.54, 6.77, 14.0], [-1.78, 1.49, 14.0], [-2.96, 5.34, 14.0], [-0.69, 0.56, 14.0], [-2.85, 2.44, 14.0], [-2.08, 6.57, 14.9], [-0.58, 4.02, 14.91], [0.04, 1.02, 15.36], [-3.51, 1.92, 15.38], [-0.57, 5.76, 15.43], [-2.07, 4.85, 15.44], [-3.51, 0.19, 15.89], [0.03, 2.73, 15.9], [0.83, 7.66, 16.8], [-2.51, 1.42, 16.8], [-3.47, 2.94, 16.8], [-3.89, 5.32, 16.8], [-0.86, 1.51, 16.8], [-2.8, 4.39, 16.8], [0.09, 6.27, 16.8], [0.03, 2.73, 17.7], [-3.51, 0.19, 17.71], [-2.07, 4.85, 18.16], [-0.57, 5.76, 18.17], [-3.51, 1.92, 18.22], [0.04, 1.02, 18.24], [-0.58, 4.02, 18.69], [-2.08, 6.57, 18.7], [-2.1, 3.84, 19.58], [0.44, 5.24, 19.6], [-0.53, 6.77, 19.58], [-1.77, 1.48, 19.54], [-2.96, 5.33, 19.59], [-0.68, 0.55, 19.58], [-2.83, 2.44, 19.56], [-2.07, 6.57, 20.46], [-0.57, 4.02, 20.5], [0.02, 1.02, 20.94], [-3.54, 1.93, 20.88], [-0.56, 5.75, 21.0], [-2.04, 4.86, 21.0], [-3.52, 0.18, 21.42], [-0.01, 2.74, 21.52], [0.78, 7.64, 22.37], [-2.52, 1.43, 22.25], [-3.48, 3.0, 22.24], [-3.79, 5.31, 22.71], [-0.91, 1.45, 22.29], [-2.87, 4.38, 22.17], [0.24, 6.23, 22.2], [-0.07, 2.57, 23.27], [-3.47, 0.32, 23.21], [-3.5, 2.0, 23.59], [-0.07, 0.93, 23.84], [-7.08, 4.87, 7.1], [-5.67, 5.7, 7.09], [-5.67, 4.17, 7.63], [-7.07, 6.41, 7.64], [-7.19, 3.76, 8.4], [-4.58, 5.27, 8.41], [-5.52, 6.82, 8.39], [-6.78, 1.48, 8.15], [-8.02, 5.3, 8.43], [-5.77, 0.56, 8.51], [-7.81, 2.39, 8.51], [-7.11, 6.59, 9.35], [-5.62, 4.01, 9.35], [-5.0, 1.02, 9.76], [-8.55, 1.91, 9.77], [-5.61, 5.76, 9.84], [-7.12, 4.85, 9.85], [-8.56, 0.2, 10.31], [-5.0, 2.72, 10.32], [-5.05, 0.01, 11.21], [-7.54, 1.41, 11.21], [-8.51, 2.93, 11.21], [-8.91, 5.32, 11.26], [-5.9, 1.5, 11.22], [-7.83, 4.38, 11.21], [-4.94, 6.26, 11.2], [-5.01, 2.73, 12.11], [-8.55, 0.19, 12.12], [-7.11, 4.85, 12.57], [-5.61, 5.76, 12.58], [-8.55, 1.92, 12.63], [-5.0, 1.02, 12.65], [-5.62, 4.02, 13.1], [-7.12, 6.57, 13.1], [-7.15, 3.83, 14.0], [-4.61, 5.25, 14.0], [-5.58, 6.77, 14.0], [-6.82, 1.49, 14.0], [-8.0, 5.34, 14.0], [-5.73, 0.56, 14.0], [-7.89, 2.44, 14.0], [-7.12, 6.57, 14.9], [-5.62, 4.02, 14.91], [-5.0, 1.02, 15.36], [-8.55, 1.92, 15.38], [-5.61, 5.76, 15.43], [-7.11, 4.85, 15.44], [-8.55, 0.19, 15.89], [-5.01, 2.73, 15.9], [-4.21, 7.66, 16.8], [-7.55, 1.42, 16.8], [-8.51, 2.94, 16.8], [-8.93, 5.32, 16.8], [-5.9, 1.51, 16.8], [-7.84, 4.39, 16.8], [-4.95, 6.27, 16.8], [-5.01, 2.73, 17.7], [-8.55, 0.19, 17.71], [-7.11, 4.85, 18.16], [-5.61, 5.76, 18.17], [-8.55, 1.92, 18.22], [-5.0, 1.02, 18.24], [-5.62, 4.02, 18.69], [-7.12, 6.57, 18.7], [-7.16, 3.84, 19.61], [-4.61, 5.25, 19.62], [-5.58, 6.75, 19.63], [-6.82, 1.48, 19.55], [-8.01, 5.32, 19.62], [-5.75, 0.54, 19.57], [-7.89, 2.43, 19.61], [-7.12, 6.54, 20.51], [-5.65, 4.04, 20.5], [-5.04, 1.01, 20.92], [-8.56, 1.92, 20.98], [-5.61, 5.74, 21.11], [-7.13, 4.83, 21.09], [-8.57, 0.17, 21.47], [-5.06, 2.75, 21.42], [-4.2, 7.63, 22.36], [-7.56, 1.39, 22.39], [-8.54, 2.91, 22.44], [-9.03, 5.24, 22.89], [-5.94, 1.52, 22.33], [-7.87, 4.36, 22.44], [-4.93, 6.23, 22.52], [-5.07, 2.82, 23.21], [-8.6, 0.24, 23.23], [-8.59, 1.86, 23.91], [-4.99, 1.13, 23.64], [-3.14, 3.58, 37.71], [-3.88, 7.59, 36.35], [-1.97, 4.83, 35.68], [-4.4, 5.41, 35.03], [-2.62, 2.84, 34.16], [-3.25, 6.67, 33.03], [-1.46, 4.08, 32.24], [-3.85, 4.6, 31.59], [-2.08, 2.04, 30.8], [-2.7, 5.86, 29.65], [-0.91, 3.31, 28.84], [-3.34, 3.81, 28.14], [-3.44, 6.93, 27.44], [-2.06, 5.14, 26.26], [-5.11, 5.36, 24.69], [-2.73, 2.96, 25.12], [-5.87, 1.67, 37.71], [-6.61, 5.67, 36.35], [-4.7, 2.91, 35.68], [-7.13, 3.49, 35.03], [-5.35, 0.92, 34.16], [-5.98, 4.75, 33.03], [-4.19, 2.16, 32.24], [-6.58, 2.69, 31.59], [-4.81, 0.12, 30.8], [-5.45, 3.98, 29.59], [-3.65, 1.35, 28.85], [-6.09, 1.87, 28.25], [-6.14, 5.09, 27.26], [-5.05, 2.97, 26.19], [-7.56, 3.99, 24.51], [-5.62, 0.39, 25.34], [-7.77, 7.42, 37.71], [-9.34, 3.75, 36.35], [-7.43, 1.0, 35.68], [-9.86, 1.57, 35.03], [-7.25, 6.67, 34.16], [-8.71, 2.83, 33.03], [-6.92, 0.24, 32.24], [-9.31, 0.77, 31.59], [-6.71, 5.87, 30.8], [-8.19, 2.06, 29.63], [-5.54, 7.07, 28.87], [-7.94, 7.66, 28.24], [-8.82, 3.29, 27.39], [-7.76, 1.29, 26.28], [-0.26, 2.51, 25.5], [-7.35, 6.7, 24.77], [-0.42, 5.5, 37.71], [-1.99, 1.84, 36.35], [-9.33, 6.75, 35.68], [-1.67, 7.32, 35.03], [0.1, 4.75, 34.16], [-1.35, 0.92, 33.03], [-8.81, 5.99, 32.24], [-1.12, 6.52, 31.59], [-9.43, 3.96, 30.8], [-0.81, 0.14, 29.66], [-8.22, 5.22, 28.86], [-0.55, 5.76, 28.22], [-1.52, 1.27, 27.45], [0.57, 7.1, 26.26], [-3.02, 0.41, 25.47], [0.08, 5.01, 24.79]], "relaxed_positions_A": [[-2.04, 4.87, 7.1], [-0.63, 5.7, 7.09], [-0.63, 4.17, 7.63], [-2.03, 6.41, 7.64], [-2.15, 3.76, 8.4], [0.46, 5.27, 8.41], [-0.48, 6.82, 8.39], [-1.74, 1.48, 8.15], [-2.98, 5.3, 8.43], [-0.73, 0.56, 8.51], [-2.77, 2.39, 8.51], [-2.07, 6.59, 9.35], [-0.58, 4.01, 9.35], [0.04, 1.02, 9.76], [-3.51, 1.91, 9.77], [-0.56, 5.76, 9.84], [-2.08, 4.85, 9.85], [-3.52, 0.2, 10.31], [0.04, 2.72, 10.32], [-0.0, 0.01, 11.21], [-2.5, 1.41, 11.21], [-3.47, 2.93, 11.21], [-3.87, 5.32, 11.26], [-0.86, 1.5, 11.22], [-2.79, 4.38, 11.21], [0.1, 6.26, 11.2], [0.03, 2.73, 12.11], [-3.51, 0.19, 12.12], [-2.07, 4.85, 12.57], [-0.57, 5.76, 12.58], [-3.51, 1.92, 12.63], [0.04, 1.02, 12.65], [-0.58, 4.02, 13.1], [-2.08, 6.57, 13.1], [-2.11, 3.83, 14.0], [0.43, 5.25, 14.0], [-0.54, 6.77, 14.0], [-1.78, 1.49, 14.0], [-2.96, 5.34, 14.0], [-0.69, 0.56, 14.0], [-2.85, 2.44, 14.0], [-2.08, 6.57, 14.9], [-0.58, 4.02, 14.91], [0.04, 1.02, 15.36], [-3.51, 1.92, 15.38], [-0.57, 5.76, 15.43], [-2.07, 4.85, 15.44], [-3.51, 0.19, 15.89], [0.03, 2.73, 15.9], [0.83, 7.66, 16.8], [-2.51, 1.42, 16.8], [-3.47, 2.94, 16.8], [-3.89, 5.32, 16.8], [-0.86, 1.51, 16.8], [-2.8, 4.39, 16.8], [0.09, 6.27, 16.8], [0.03, 2.73, 17.7], [-3.51, 0.19, 17.71], [-2.07, 4.85, 18.16], [-0.57, 5.76, 18.17], [-3.51, 1.92, 18.22], [0.04, 1.02, 18.24], [-0.58, 4.02, 18.69], [-2.08, 6.57, 18.7], [-2.1, 3.84, 19.59], [0.44, 5.25, 19.59], [-0.54, 6.78, 19.58], [-1.79, 1.49, 19.57], [-2.95, 5.35, 19.59], [-0.69, 0.56, 19.59], [-2.85, 2.45, 19.57], [-2.06, 6.56, 20.47], [-0.57, 4.02, 20.48], [0.02, 1.03, 20.94], [-3.53, 1.93, 20.9], [-0.55, 5.74, 21.0], [-2.03, 4.85, 21.04], [-3.51, 0.18, 21.43], [0.01, 2.75, 21.5], [0.8, 7.62, 22.39], [-2.52, 1.43, 22.26], [-3.48, 3.0, 22.28], [-3.8, 5.33, 22.63], [-0.89, 1.46, 22.3], [-2.85, 4.39, 22.24], [0.26, 6.21, 22.22], [-0.09, 2.57, 23.26], [-3.46, 0.27, 23.22], [-3.49, 1.96, 23.61], [-0.07, 0.92, 23.84], [-7.08, 4.87, 7.1], [-5.67, 5.7, 7.09], [-5.67, 4.17, 7.63], [-7.07, 6.41, 7.64], [-7.19, 3.76, 8.4], [-4.58, 5.27, 8.41], [-5.52, 6.82, 8.39], [-6.78, 1.48, 8.15], [-8.02, 5.3, 8.43], [-5.77, 0.56, 8.51], [-7.81, 2.39, 8.51], [-7.11, 6.59, 9.35], [-5.62, 4.01, 9.35], [-5.0, 1.02, 9.76], [-8.55, 1.91, 9.77], [-5.61, 5.76, 9.84], [-7.12, 4.85, 9.85], [-8.56, 0.2, 10.31], [-5.0, 2.72, 10.32], [-5.05, 0.01, 11.21], [-7.54, 1.41, 11.21], [-8.51, 2.93, 11.21], [-8.91, 5.32, 11.26], [-5.9, 1.5, 11.22], [-7.83, 4.38, 11.21], [-4.94, 6.26, 11.2], [-5.01, 2.73, 12.11], [-8.55, 0.19, 12.12], [-7.11, 4.85, 12.57], [-5.61, 5.76, 12.58], [-8.55, 1.92, 12.63], [-5.0, 1.02, 12.65], [-5.62, 4.02, 13.1], [-7.12, 6.57, 13.1], [-7.15, 3.83, 14.0], [-4.61, 5.25, 14.0], [-5.58, 6.77, 14.0], [-6.82, 1.49, 14.0], [-8.0, 5.34, 14.0], [-5.73, 0.56, 14.0], [-7.89, 2.44, 14.0], [-7.12, 6.57, 14.9], [-5.62, 4.02, 14.91], [-5.0, 1.02, 15.36], [-8.55, 1.92, 15.38], [-5.61, 5.76, 15.43], [-7.11, 4.85, 15.44], [-8.55, 0.19, 15.89], [-5.01, 2.73, 15.9], [-4.21, 7.66, 16.8], [-7.55, 1.42, 16.8], [-8.51, 2.94, 16.8], [-8.93, 5.32, 16.8], [-5.9, 1.51, 16.8], [-7.84, 4.39, 16.8], [-4.95, 6.27, 16.8], [-5.01, 2.73, 17.7], [-8.55, 0.19, 17.71], [-7.11, 4.85, 18.16], [-5.61, 5.76, 18.17], [-8.55, 1.92, 18.22], [-5.0, 1.02, 18.24], [-5.62, 4.02, 18.69], [-7.12, 6.57, 18.7], [-7.16, 3.85, 19.62], [-4.61, 5.26, 19.62], [-5.58, 6.76, 19.63], [-6.83, 1.49, 19.58], [-8.01, 5.34, 19.61], [-5.75, 0.55, 19.58], [-7.9, 2.44, 19.61], [-7.12, 6.55, 20.52], [-5.63, 4.03, 20.51], [-5.03, 1.0, 20.93], [-8.55, 1.93, 20.99], [-5.61, 5.74, 21.11], [-7.12, 4.83, 21.11], [-8.56, 0.17, 21.49], [-5.05, 2.75, 21.46], [-4.19, 7.6, 22.38], [-7.55, 1.41, 22.4], [-8.55, 2.93, 22.46], [-9.01, 5.21, 22.89], [-5.92, 1.52, 22.34], [-7.83, 4.36, 22.48], [-4.96, 6.22, 22.52], [-5.03, 2.8, 23.26], [-8.59, 0.23, 23.25], [-8.57, 1.86, 23.89], [-4.99, 1.11, 23.65], [-3.12, 3.59, 37.78], [-3.86, 7.59, 36.42], [-1.95, 4.84, 35.75], [-4.38, 5.41, 35.11], [-2.6, 2.85, 34.23], [-3.22, 6.68, 33.1], [-1.43, 4.09, 32.31], [-3.83, 4.61, 31.66], [-2.05, 2.05, 30.88], [-2.67, 5.87, 29.71], [-0.9, 3.31, 28.87], [-3.33, 3.82, 28.19], [-3.41, 6.93, 27.5], [-2.06, 5.12, 26.28], [-5.08, 5.45, 24.74], [-2.7, 2.88, 25.19], [-5.85, 1.68, 37.78], [-6.59, 5.68, 36.42], [-4.68, 2.92, 35.75], [-7.1, 3.5, 35.11], [-5.33, 0.93, 34.23], [-5.95, 4.76, 33.1], [-4.16, 2.17, 32.31], [-6.55, 2.7, 31.66], [-4.78, 0.13, 30.88], [-5.43, 3.99, 29.65], [-3.63, 1.37, 28.93], [-6.06, 1.9, 28.26], [-6.12, 5.13, 27.31], [-5.02, 3.07, 26.19], [-7.54, 4.04, 24.61], [-5.58, 0.48, 25.39], [-7.74, 7.43, 37.78], [-9.31, 3.76, 36.42], [-7.41, 1.01, 35.75], [-9.83, 1.58, 35.11], [-7.22, 6.68, 34.23], [-8.68, 2.84, 33.1], [-6.89, 0.25, 32.31], [-9.28, 0.78, 31.66], [-6.68, 5.88, 30.88], [-8.16, 2.08, 29.69], [-5.51, 7.11, 28.93], [-7.92, 7.67, 28.26], [-8.8, 3.3, 27.43], [-7.73, 1.3, 26.3], [-0.23, 2.5, 25.54], [-7.32, 6.71, 24.81], [-0.39, 5.51, 37.78], [-1.96, 1.84, 36.42], [-9.3, 6.76, 35.75], [-1.65, 7.33, 35.11], [0.13, 4.76, 34.23], [-1.33, 0.93, 33.1], [-8.79, 6.0, 32.31], [-1.1, 6.53, 31.66], [-9.41, 3.97, 30.88], [-0.79, 0.15, 29.71], [-8.21, 5.23, 28.92], [-0.52, 5.76, 28.25], [-1.5, 1.23, 27.47], [0.58, 7.06, 26.27], [-3.03, 0.35, 25.48], [0.02, 4.98, 24.79]], "largest_force_eV_per_A": 0.026}, "notes_on_the_results": {"warnings": ["Alone, the slab of B₄C has states deep in its gap, as a face that isn't fully reconstructed does. Its bare levels, the dipole and the work may therefore be far from a real surface's, and so may the line-up where the crystals hardly bond.", "TaAs has few states at its Fermi level, which its faces, strain or doping can therefore move, and it's calculated without spin–orbit coupling.", "The joined cell has rearranged, moving an atom of Ta in TaAs by 1.2 Å, and another search could end elsewhere."]}, "run_times": ["structure search with the learned potential PET-MAD and D3 (244 atoms): 746 s on 16 vCPUs (Intel Xeon).", "r²SCAN+rVV10 potentials and edges of a bulk crystal in our DFT code (15 atoms): 5 s on 16 vCPUs (AMD EPYC).", "HSE06 band edges of a bulk crystal in our DFT code (15 atoms): 6 s on 16 vCPUs (AMD EPYC).", "r²SCAN+rVV10 relaxation of a slab in our DFT code, 7 runs (64 to 244 atoms): 93 to 1,214 s each on 16 vCPUs (Intel Xeon).", "r²SCAN+rVV10 single point of a slab in our DFT code, 3 runs (244 atoms): 485 to 666 s each on 60 vCPUs (AMD EPYC, Intel Xeon).", "r²SCAN+rVV10 single point of a slab in our DFT code, 4 runs (64 to 180 atoms): 206 to 354 s each on 16 vCPUs (AMD EPYC, Intel Xeon)."]}